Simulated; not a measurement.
{"film": "amorphous In–Ga oxide (In:Ga = 1:2)", "defect": "an oxygen vacancy", "series": "Oxygen vacancies in amorphous In–Ga oxide (In:Ga = 1:2), from site to site", "method": "Plane-wave PAW DFT in our DFT code, at the one k-point (¼, ¼, ¼) and at the film's own fixed lattice. r²SCAN found the structures, with the middle of a smooth cutoff at 330 eV in the searches and then at 540 eV. HSE06, DD-PBE0 and HISS are single points at those structures, at 510 eV. DD-PBE0 has 1/ε∞ = 0.284 of exact exchange, by the film's calculated ε∞, and HISS is a double range-separated hybrid. An even number of electrons was relaxed without spin, and then tested for a lower magnetic state in r²SCAN, but in the hybrids only at saddles with a narrow gap. \"HSE06, relaxed\" is no single point, but has each structure converged again in HSE06. At each charge DFT relaxed starting structures about the site, and for a full shell that stayed there a learned potential proposed more. The lowest form at the site was taken, which needn't be the lowest in the cell. Where hops were searched, it then settled, step by step, into any lower minimum that it reaches with its electrons kept, either over less than 0.2 eV or, if that minimum is no hop away, by a way no higher than its lowest hop. Values are for the settled form unless they say otherwise. A vacancy lies at that O site of the perfect film which is left over when all O are matched to those by the least movement, so it can move while trapped electrons stay on some of the same metals. An ionised one often settles at another site, and its main level then includes that move. Annealing, which wasn't done, would let an ionised one find lower sites and the glass close up further about it, and so raise its levels. A hop moves an O or H by over 1.5 Å to another site, or changes what an H is bonded to. It keeps any trapped electrons at every minimum and saddle on its way, and in r²SCAN has a barrier back of at least 0.15 eV. Its barrier is r²SCAN's highest saddle over the start, with no zero-point energy or correction for images. Where it has several, those within 0.1 eV of that one were tested too, and some lower ones, as where its prefactor is large. Its rate adds the waiting time over any of them that lengthens the wait by a quarter or more in some method. An untested one may still be the slowest. A rate is along that one way, and counts no time in any minimum but the start. A hop's end may fall further. A single hop may be undone, so these aren't the activation energies of diffusion. Climbing-image nudged elastic bands (NEBs) ran towards the likeliest neighbouring minima. A saddle was sought at each hump, and any that converged was relaxed down both sides, until saddles, or NEBs with no hump, joined the two ends, or a few rounds had run. The lowest hops found are given, with each sort of end in turn. Rates are from harmonic transition-state theory with quantum modes and no thermal expansion, times Skodje and Truhlar's tunnelling factor for a parabolic barrier. A prefactor is one saddle's rate divided by exp(−barrier/kT), so it includes the zero-point energy, which the barrier leaves out. Every method's rate has r²SCAN's prefactor, in which any other mode within 15 cm⁻¹ of zero counts as 15. The modes are the whole cell's, at the lower cutoff. Structures and charges are r²SCAN's. In, Ga and Zn count as bonded to O within 2.65, 2.35 and 2.5 Å, and to H within 2.45, 2.2 and 2.25. A bond to O is broken or made if it passes that by 0.15 Å on both sides. Coordinates are in Å from the O, the vacant site, the H or the middle of two H.", "film's_making": "The film is modelled by 8 cubic, periodic and stoichiometric cells of 180 atoms, with no surface and no hydrogen of their own. A learned potential cooled each from a melt, at 10 K/ps from 1,900 to 700 K, at no pressure. r²SCAN relaxed the cells to zero pressure, though a cube keeps a shear stress of about 1 GPa, and aged them: it put a vacancy (neutral, and +2) or a proton at each O, or a hydride beside each metal atom, relaxed, undid that and relaxed again, and kept any form that was over 0.04 eV lower with no O–O or metal–metal bond. A wider search can still find lower ones. A sputtered or ALD film isn't made so, and its structure may differ.", "known_errors": "At 34 sites r²SCAN's search was repeated with twice the effort and another seed. Of their 50 lowest barriers, 37 stayed within 0.05 eV. The rest moved by a median of 24%, and three several-fold, mostly as the defect began in another form. At the full cutoff and with opposite finite differences, 12 hops' r²SCAN prefactors moved by 0.08 of a decade (root mean square; 20%), but the harmonic approximation itself wasn't tested. Converged again in cells eight times as large, in r²SCAN at the lower cutoff, 61 barriers moved by 0.10 eV (root mean square; 12% of their mean), and most where the defect rearranges the film widely. Nine more had saddles whose filled level lay over r²SCAN's conduction edge or within 0.3 eV of it, and at least four of those ionised. Even with their electrons kept at the defect, the nine fell by 25% on average (17% in HSE06 at those structures), and two by over 75%. At the same structures, 31 r²SCAN barriers differed in VASP by 0.05 eV (root mean square; 6%). Against the RPA at the same structures, 36 barriers of defects with H were on average 12% lower in r²SCAN, and 7 to 8% in HSE06 and DD-PBE0, while HISS's scattered by 12%. For 24 of bare vacancies, the root mean square difference was 5% in HSE06 and DD-PBE0, 10% in r²SCAN and 14% in HISS. ", "lab_check": "We found no measured barrier or rate that is known to be this defect's, so these values are unchecked. Models of films' anneals and transistors' drift that were built on like calculations have missed their tests against measurements.", "cell": {"atoms": "In24 Ga48 O108", "side_Å": 13.02, "film's_density_g/cm³": 5.82}, "site": "cell 1, site 140 (In2Ga2), an O that was chosen at random, apart from its cell's others", "charges": [{"charge": "+2", "start": {"vacant_O_site_in_the_perfect_film,_which_isn't_the_chosen_one": {"its_metals_(and_how_many_O_each_has)": "Ga at 1.90 Å (5 O), Ga at 1.96 Å (6 O), In at 2.06 Å (5 O)", "Bader_charge_e": -1.29, "electron's_potential_energy_over_the_mean_at_O_eV": 0.43}}, "search": "23 relaxations at neighbouring places, 72 NEBs and 69 saddles, after pooling with another search in this cell", "hops": [{"hop": "the vacancy moves", "saddles_on_the_way": 2, "film's_change": {"furthest_move": "O by 1.86 Å", "move_over_0.5_Å": "13 O, 3 Ga and 1 In", "bonds_broken": "6 In–O and 8 Ga–O", "bonds_made": "1 In–O and 8 Ga–O"}, "saddle": {"its_unstable_mode_moves_most": "O", "moving_O's_metals": "Ga at 1.83 Å (5 O), Ga at 1.89 Å (5 O)", "atoms_within_3.5_Å_of_the_moving_O_xyz": "O 0.00 0.00 0.00; Ga -1.59 0.52 0.74; Ga -0.35 -1.81 -0.39; O -2.21 -1.43 0.29; O -2.30 1.01 -0.97; O -0.51 2.10 1.62; O 1.41 -2.05 -1.35; O 0.41 -2.61 1.09; Ga 0.78 1.12 2.53; In -0.41 1.81 -2.42; O 1.80 -0.45 2.61; O 1.14 2.67 -1.49", "imaginary_wavenumber_cm⁻¹": 90}, "end": {"metals_about_the_emptied_site": "Ga3"}, "end_over_the_start_eV": {"r²SCAN": 0.41, "HSE06": 0.38, "DD-PBE0": 0.41, "HISS": 0.46, "HSE06, relaxed": 0.37}, "barrier_eV": {"r²SCAN": 0.96, "HSE06": 1.01, "DD-PBE0": 1.06, "HISS": 1.17, "HSE06, relaxed": 1.01}, "barrier's_range_across_methods": {"eV": 0.21, "percent_of_their_mean": 20}, "zero-point_change_eV": -0.05, "rates": {"100 °C": {"prefactor_THz": 9.1, "log10_of_the_rate_per_second": {"r²SCAN": 0.0, "HSE06": -0.7, "DD-PBE0": -1.3, "HISS": -2.8, "HSE06, relaxed": -0.7}, "range_in_decades": 2.9}, "250 °C": {"prefactor_THz": 7.5, "log10_of_the_rate_per_second": {"r²SCAN": 3.6, "HSE06": 3.1, "DD-PBE0": 2.7, "HISS": 1.6, "HSE06, relaxed": 3.1}, "range_in_decades": 2.0}, "400 °C": {"prefactor_THz": 6.9, "log10_of_the_rate_per_second": {"r²SCAN": 5.7, "HSE06": 5.3, "DD-PBE0": 4.9, "HISS": 4.1, "HSE06, relaxed": 5.3}, "range_in_decades": 1.6}}}, {"hop": "the vacancy moves", "saddles_on_the_way": 5, "film's_change": {"furthest_move": "O by 2.12 Å", "move_over_0.5_Å": "7 O, 7 Ga and 3 In", "bonds_broken": "4 In–O and 8 Ga–O", "bonds_made": "3 In–O and 8 Ga–O"}, "saddle": {"its_unstable_mode_moves_most": "O", "moving_O's_metals": "Ga at 1.85 Å (4 O), In at 2.02 Å (5 O), In at 2.48 Å (6 O)", "atoms_within_3.5_Å_of_the_moving_O_xyz": "O 0.00 0.00 0.00; Ga -1.43 0.25 -1.15; In 1.22 -1.43 0.74; In 1.69 1.21 -1.36; Ga -0.49 0.69 2.38; O -0.39 1.73 -1.80; O 2.59 0.24 0.48; O -0.97 2.20 1.25; O 0.15 -1.18 2.58; O -1.83 -1.54 -1.63; O -2.99 0.86 -0.16; O 0.10 -3.26 0.62; O 1.17 1.89 2.52", "imaginary_wavenumber_cm⁻¹": 146}, "end": {"metals_about_the_emptied_site": "InGa2"}, "end_over_the_start_eV": {"r²SCAN": 0.82, "HSE06": 0.81, "DD-PBE0": 0.88, "HISS": 1.02, "HSE06, relaxed": 0.79}, "barrier_eV": {"r²SCAN": 1.18, "HSE06": 1.17, "DD-PBE0": 1.23, "HISS": 1.33, "HSE06, relaxed": 1.15}, "barrier's_range_across_methods": {"eV": 0.18, "percent_of_their_mean": 15}, "zero-point_change_eV": -0.08, "other_saddles_that_slow_it": [{"over_r²SCAN's_highest_eV": {"r²SCAN": -0.15, "HSE06": -0.15, "DD-PBE0": -0.17, "HISS": -0.2}, "imaginary_wavenumber_cm⁻¹": 93, "zero-point_change_eV": -0.06, "prefactor_THz": {"100 °C": 310.0, "250 °C": 260.0, "400 °C": 250.0}}], "rates": {"100 °C": {"prefactor_THz": 1100.0, "log10_of_the_rate_per_second": {"r²SCAN": -0.9, "HSE06": -0.8, "DD-PBE0": -1.5, "HISS": -2.9, "HSE06, relaxed": -0.5}, "range_in_decades": 2.4}, "250 °C": {"prefactor_THz": 860.0, "log10_of_the_rate_per_second": {"r²SCAN": 3.5, "HSE06": 3.6, "DD-PBE0": 3.1, "HISS": 2.1, "HSE06, relaxed": 3.8}, "range_in_decades": 1.7}, "400 °C": {"prefactor_THz": 760.0, "log10_of_the_rate_per_second": {"r²SCAN": 6.0, "HSE06": 6.0, "DD-PBE0": 5.6, "HISS": 4.9, "HSE06, relaxed": 6.2}, "range_in_decades": 1.3}}, "notes": ["Its rates count the other saddle given too, while the barrier and the prefactor beside them are those of r²SCAN's highest alone. A height over it is from single points at both saddles, as the search left them, with spin tested only at a narrow gap. Relaxed HSE06 takes HSE06's."]}, {"hop": "the vacancy moves", "saddles_on_the_way": 5, "at_the_highest": "a rearrangement on the way", "film's_change": {"furthest_move": "O by 2.76 Å", "move_over_0.5_Å": "13 O, 3 Ga and 3 In", "bonds_broken": "7 In–O and 7 Ga–O", "bonds_made": "4 In–O and 9 Ga–O"}, "saddle": {"its_unstable_mode_moves_most": "O", "moving_O's_metals": "Ga at 1.80 Å (4 O), Ga at 1.89 Å (5 O)", "atoms_within_3.5_Å_of_the_moving_O_xyz": "O 0.00 0.00 0.00; Ga -1.54 -0.43 0.82; Ga 0.77 0.70 -1.58; Ga -0.79 2.30 0.20; Ga 1.17 -1.74 1.51; O -0.51 2.08 -1.56; O -0.71 -1.71 1.98; O -2.26 1.37 0.97; O 1.39 -2.53 -0.14; O 1.95 -0.77 -1.99; O 0.57 2.46 1.42; O -1.12 -1.65 -2.17; O 1.69 -0.26 2.45; O 2.31 1.64 -0.98; Ga 0.73 -2.24 -1.87; O -3.02 -1.33 0.18", "imaginary_wavenumber_cm⁻¹": 60}, "end": {"metals_about_the_emptied_site": "In2Ga2"}, "end_over_the_start_eV": {"r²SCAN": 0.94, "HSE06": 0.76, "DD-PBE0": 0.75, "HISS": 0.69, "HSE06, relaxed": 0.78}, "barrier_eV": {"r²SCAN": 1.34, "HSE06": 1.28, "DD-PBE0": 1.3, "HISS": 1.36, "HSE06, relaxed": 1.29}, "barrier's_range_across_methods": {"eV": 0.08, "percent_of_their_mean": 6}, "zero-point_change_eV": -0.03, "rates": {"100 °C": {"prefactor_THz": 13.0, "log10_of_the_rate_per_second": {"r²SCAN": -5.0, "HSE06": -4.2, "DD-PBE0": -4.4, "HISS": -5.2, "HSE06, relaxed": -4.3}, "range_in_decades": 1.0}, "250 °C": {"prefactor_THz": 12.0, "log10_of_the_rate_per_second": {"r²SCAN": 0.1, "HSE06": 0.7, "DD-PBE0": 0.5, "HISS": 0.0, "HSE06, relaxed": 0.6}, "range_in_decades": 0.7}, "400 °C": {"prefactor_THz": 11.0, "log10_of_the_rate_per_second": {"r²SCAN": 3.0, "HSE06": 3.5, "DD-PBE0": 3.3, "HISS": 2.9, "HSE06, relaxed": 3.4}, "range_in_decades": 0.6}}}]}, {"charge": "0", "start": {"vacant_O_site_in_the_perfect_film": {"its_metals_(and_how_many_O_each_has)": "Ga at 1.89 Å (5 O), Ga at 2.10 Å (5 O), In at 2.21 Å (5 O), In at 2.24 Å (5 O)", "Bader_charge_e": -1.29, "electron's_potential_energy_over_the_mean_at_O_eV": -0.11}, "trapped_electrons": {"of_the_highest_filled_level": "In with 4 O has 30% (and gains 0.85 e), Ga with 4 O has 9% (and gains 0.20 e)", "closest_of_those_metals": "In–Ga at 2.95 Å, against 3.35 in the perfect film"}}, "search": "15 relaxations at neighbouring places, 20 NEBs and 21 saddles", "ionising": "It can give electrons to the conduction band. In r²SCAN the lowest such way found has its top 0.23 eV over the start. That is only an upper bound, and has no rate, since the band lies well over its true edge at this k-point.", "hops": "None with a converged saddle and its electrons trapped all the way was found within about 3.5 eV, which doesn't show that there is none."}], "note_on_the_runs": "A run of rough relaxations has up to four, with the time of all and the steps of the longest.", "run_times": ["rough r²SCAN relaxations of a search, in our DFT code, 12 runs (179 atoms): 256 to 869 s each on 4 vCPUs (AMD EPYC, Intel Xeon).", "rough r²SCAN bands, with their saddles and descents, in our DFT code, 92 runs (179 atoms): 123 to 2,819 s each on 8 vCPUs (AMD EPYC, AMD EPYC 9755, Intel Xeon).", "a rough r²SCAN saddle and its descents, in our DFT code (179 atoms): 620 s on 4 vCPUs (Intel Xeon).", "r²SCAN saddle search and single point, in our DFT code, 4 runs (179 atoms): 325 to 1,010 s each on 8 vCPUs (AMD EPYC 9755, Intel Xeon).", "single points in HSE06, DD-PBE0, HISS, with the search for lower states, in our DFT code, 6 runs (179 atoms): 42 to 75 s each on one H100.", "HSE06 saddle search and single point, in our DFT code, 3 runs (179 atoms): 33 to 42 s each on one H100.", "r²SCAN relaxation and single point, in our DFT code, 3 runs (179 atoms): 406 to 710 s each on 8 vCPUs (Intel Xeon).", "HSE06 relaxation and single point, in our DFT code, 3 runs (179 atoms): 23 to 29 s each on one H100.", "the whole cell's rough r²SCAN force constants, by finite differences, in our DFT code, 5 runs (179 atoms): 182 to 201 s each on one H100.", "single points in r²SCAN, HSE06, DD-PBE0, HISS, with the search for lower states, in our DFT code, 2 runs (179 atoms): 41 to 46 s each on one H100."]}